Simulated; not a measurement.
{"material": "F-43m GaSb(110) on Ia-3 Gd₂O₃(110)", "family": "junctions of semiconductors and insulators", "design": {"substrate": "Gd2O3", "film": "GaSb", "fit": 1}, "method": "One abrupt interface between two stoichiometric slabs in vacuum, at 0 K, with the film strained to the substrate. Indices are on the axes of each space group's standard setting. Each crystal was relaxed beforehand in r²SCAN+rVV10 in VASP. The learned potential PET-MAD ranked its faces and endings, and with D3 chose the arrangement, and but for magnetic metals and some other magnets set the film's thinning and inner displacements and each slab's far face, which DFT holds as they are. r²SCAN+rVV10 in our DFT code (PAW, 480 eV, dipole correction) relaxed up to 6 Å on each side of the interface, and the same atoms of each slab alone, for up to three pairs of endings. The values are those of the pair with the highest work of separation less the cost of its two cuts, which is the potential's less what the bare slabs gain in DFT. Band edges are those of the unstrained bulk crystals in HSE06, plus any spin–orbit shift from r²SCAN in VASP, lined up by the atoms' potentials in each slab's middle, and followed to the interface along any field there.", "check_against_measurements": {"summary": "The valence offsets were compared with published measurements on 103 pairs, whatever face was measured, and the conduction offsets on 40, many of them derived from measured gaps. They were 0.91 and 0.93 eV off (root mean square). Half of the valence offsets were within 0.38 eV, but 19 missed by over 1 eV, and the worst by 3.9 eV. Sorted afterwards, those with a face that is said to be made neutral by a partly filled plane, or with a warning of a field, did no better than predicting no change, and those with a gap of over 6 eV were about 1.2 eV off. The work and the dipole are unchecked. About a fifth of the library was added after this comparison: most of its magnets, ordered alloys and semimetals, every crystal of over 24 atoms, and those with Pr, Nd or a noble gas.", "properties": {"valence offset": {"bar": "missed, with a mean error in a change of 0.92 eV, against a bar of 0.35 and 1.76 for predicting no change", "least_change_taken_as_resolved": "0.95 eV"}, "conduction offset": {"bar": "missed, with a mean error in a change of 0.70 eV, against a bar of 0.35 and 1.42 for predicting no change", "least_change_taken_as_resolved": "0.95 eV"}}}, "known_limit": "Where our DFT code holds a lanthanide's 4f shell in the core, it uses pslibrary's PAW files with an added f projector. That projector was set by agreement with VASP, so a repeat in VASP isn't wholly independent. Our DFT code often warns that a k-mesh, which is shifted off Γ, lacks the crystal's symmetry. For 107 bulk crystals with that warning, the HSE06 gaps were within 0.1 eV of VASP's. Its effect on the slabs is untested.", "warnings": ["The 4f electrons of Gd are held in the core, as for a trivalent atom, by pslibrary's PAW files with an added f projector that was set by agreement with VASP.", "Only those faces of Gd₂O₃ that have small cells were tried, so it may have one of lower energy.", "Nothing tests how far the two crystals would react in time, or whether this interface could be grown. Other faces, endings or oxygen contents can give very different values."], "substrate": {"formula": "Gd2O3", "space_group": "Ia-3", "lattice_lengths_A": [10.717, 10.717, 10.717], "face": "(110)", "cells_in_the_ending": 1, "outer_planes_before_relaxing": "Gd₃O₃, GdO₃ at 0.4 Å, GdO₃ at 1.9 Å, Gd₃O₂ at 2.2 Å", "on_the_relaxed_bare_face": "each element's outermost atom lies at a depth of 0.0 Å for O and 0.0 Å for Gd", "hse06_gap_eV": 5.39, "r2scan_rvv10_gap_without_spin_orbit_coupling_eV": 4.34, "spin_orbit_coupling_included": true, "bare_ionisation_energy_eV": 5.69, "bare_electron_affinity_eV": 0.3}, "film": {"formula": "GaSb", "space_group": "F-43m", "lattice_lengths_A": [6.11, 6.11, 6.11], "face": "(110)", "cells_in_the_ending": 1, "outer_planes_before_relaxing": "GaSb, GaSb at 2.2 Å", "on_the_relaxed_bare_face": "each element's outermost atom lies at a depth of 0.0 Å for Sb and 0.8 Å for Ga", "note": "The lattice lengths are the unstrained crystal's, and the bare levels the strained film's.", "hse06_gap_eV": 0.61, "r2scan_rvv10_gap_without_spin_orbit_coupling_eV": 0.49, "spin_orbit_coupling_included": true, "bare_ionisation_energy_eV": 4.6, "bare_electron_affinity_eV": 3.99}, "fit": "6 cells of GaSb(110) on 2 of Gd₂O₃(110), with [1-1-1] along [001], in 162.4 Å² and 332 atoms; the film is strained by +1.3% and +1.3% in the plane and −0.6% along its normal", "values": {"valence_offset_eV": 2.46, "conduction_offset_eV": -2.32, "work_of_separation_J_per_m2": 0.57, "shortest_distance_across_A": 1.87, "interface_dipole_eV": 1.38, "alignment": "straddling (type I), with the lower conduction edge in GaSb and the higher valence edge in GaSb"}, "standard_errors": {"work_of_separation_J_per_m2": 0.01, "valence_offset_eV": 0.19, "conduction_offset_eV": 0.19, "interface_dipole_eV": 0.09, "shortest_distance_across_A": 0.01}, "definitions": {"valence_offset_eV": "The film's valence edge less the substrate's.", "conduction_offset_eV": "The film's conduction edge less the substrate's.", "work_of_separation_J_per_m2": "The energy to part the interface into two relaxed slabs, with the film still strained.", "shortest_distance_across_A": "The shortest distance between an atom of the substrate and one of the film.", "interface_dipole_eV": "How far joining raises the film's levels against the substrate's, from where a common vacuum level puts them.", "standard_errors": "Rough allowances for tied endings, a field in a slab, charge in r²SCAN's bands or a semimetal's gap on the k-mesh. They aren't statistical, and leave out the method's own error."}, "search": ["the learned potential PET-MAD, with D3's dispersion, relaxed 64 placings of 2 pairs of endings, and has a work of separation of 0.60 J/m² for this one", "Gd₂O₃ ends, before relaxing and in one cell of its face, in Gd₃O₃, GdO₃ at 0.4 Å, GdO₃ at 1.9 Å, Gd₃O₂ at 2.2 Å", "GaSb ends, before relaxing and in one cell of its face, in GaSb, GaSb at 2.2 Å", "the potential has no spin, and was given Y in place of Gd"], "other_endings": ["in the same DFT with Gd₂O₃ ending in GdO₃, Gd₃O₂ at 0.4 Å, O at 0.6 Å, Gd₃O₃ at 2.1 Å, which ranks 0.01 J/m² behind: valence offset +2.85 eV, conduction offset −1.93 eV, dipole +1.56 eV and work of separation 0.56 J/m², with a bare ionisation energy of 5.90 eV for Gd₂O₃ and Ga–O nearest across (its joined cell's furthest atom, of Ga, moved 0.78 Å)", "another pair of endings ties with the first, in this ranking or in the potential's alone, so its values could have come first"], "bonding": "shortest distance across 1.87 Å (Ga–O, the film's atom first); contacts within 1.17 times their covalent radii and 0.7 Å of both atoms' shortest: Ga–O 1.2 per nm² at 1.87–1.88 Å, Sb–Gd 4.9 per nm² at 3.15–3.61 Å, Ga–Gd 0.6 per nm² at 3.30 Å", "structure": {"cell_A": [[6.187, 8.75, 0.0], [-12.375, 8.75, 0.0], [0.0, 0.0, 56.0]], "symbols": "O Gd O O Gd Gd O O Gd O Gd O O O Gd Gd O O O Gd O Gd O O Gd Gd O O Gd O Gd O O O Gd Gd O O O Gd O Gd O O Gd Gd O O Gd O Gd O O O Gd Gd O O O Gd O Gd O O Gd Gd O O Gd O Gd O O O Gd Gd O O O Gd O Gd O O Gd Gd O O Gd O Gd O O O Gd Gd O O O Gd O Gd O O Gd Gd O O Gd O Gd O O O Gd Gd O O O Gd O Gd O O Gd Gd O O Gd O Gd O O O Gd Gd O O O Gd O Gd O O Gd Gd O O Gd O Gd O O O Gd Gd O O O Gd O Gd O O Gd Gd O O Gd O Gd O O O Gd Gd O O O Gd O Gd O O Gd Gd O O Gd O Gd O O O Gd Gd O O O Gd Ga Sb Ga Sb Ga Sb Ga Sb Ga Sb Ga Sb Ga Sb Ga Sb Ga Sb Ga Sb Ga Sb Ga Sb Ga Sb Ga Sb Ga Sb Ga Sb Ga Sb Ga Sb Ga Sb Ga Sb Ga Sb Ga Sb Ga Sb Ga Sb Ga Sb Ga Sb Ga Sb Ga Sb Ga Sb Ga Sb Ga Sb Ga Sb Ga Sb Ga Sb Ga Sb Ga Sb Ga Sb Ga Sb Ga Sb Ga Sb Ga Sb Ga Sb Ga Sb Ga Sb Ga Sb Ga Sb Ga Sb Ga Sb Ga Sb Ga Sb Ga Sb Ga Sb Ga Sb Ga Sb Ga Sb Ga Sb Ga Sb Ga Sb Ga Sb Ga Sb Ga Sb Ga Sb Ga Sb Ga Sb Ga Sb Ga Sb", "substrate_atoms": 200, "positions_from_the_learned_potential_A": [[0.88, 4.3, 7.26], [-8.03, 8.96, 7.46], [-8.52, 11.08, 7.32], [-5.66, 14.73, 7.49], [1.56, 2.26, 7.63], [4.66, 6.6, 7.65], [2.48, 7.08, 7.54], [-3.74, 10.77, 7.83], [-1.24, 4.23, 7.79], [-10.09, 8.77, 7.86], [1.75, 5.41, 8.95], [5.31, 7.93, 9.17], [-7.05, 9.6, 9.24], [-8.29, 14.04, 9.23], [-7.91, 11.79, 9.33], [-1.75, 7.35, 9.24], [-5.69, 12.17, 9.46], [2.13, 3.16, 9.53], [-0.47, 5.47, 9.48], [-4.81, 10.03, 9.56], [-0.74, 8.64, 10.88], [4.43, 6.73, 11.0], [2.1, 6.54, 10.96], [-0.47, 2.34, 11.13], [-1.54, 4.38, 11.22], [-7.74, 8.75, 11.23], [-5.71, 15.17, 11.28], [-8.28, 10.97, 11.45], [-10.62, 10.79, 11.44], [-5.44, 8.83, 11.53], [-1.35, 7.52, 12.82], [-5.7, 12.02, 12.89], [-8.27, 14.39, 12.9], [-0.49, 5.32, 12.98], [1.74, 5.74, 13.05], [-4.45, 10.12, 13.05], [2.08, 3.5, 13.13], [0.86, 7.94, 13.21], [-11.52, 9.57, 13.22], [-7.93, 12.17, 13.29], [3.95, 8.74, 14.63], [-4.83, 13.26, 14.71], [-2.35, 6.8, 14.72], [-8.54, 10.62, 14.85], [-7.73, 15.31, 14.95], [1.55, 2.19, 14.95], [-0.74, 2.5, 15.04], [2.35, 6.32, 15.17], [1.74, 8.61, 15.19], [-7.04, 13.13, 15.27], [-4.45, 9.71, 16.6], [2.24, 3.55, 16.68], [-0.86, 5.19, 16.69], [-11.36, 9.63, 16.77], [-1.74, 7.38, 16.84], [-7.93, 11.76, 16.84], [0.49, 7.81, 16.91], [5.18, 7.49, 17.0], [-6.68, 9.86, 17.01], [1.35, 5.61, 17.08], [-6.93, 13.05, 18.42], [1.35, 2.32, 18.5], [-4.1, 10.89, 18.51], [2.6, 6.7, 18.64], [-7.73, 8.75, 18.74], [-1.55, 4.38, 18.74], [-8.79, 10.8, 18.83], [-2.08, 6.61, 18.96], [-7.54, 15.18, 18.97], [0.74, 4.45, 19.06], [-7.52, 11.92, 20.36], [0.45, 7.66, 20.41], [-11.38, 10.0, 20.41], [-6.65, 9.69, 20.5], [-4.45, 10.12, 20.59], [1.76, 5.76, 20.58], [5.18, 7.91, 20.61], [-5.29, 12.33, 20.76], [-8.43, 13.97, 20.71], [-1.76, 7.8, 20.82], [0.83, 4.43, 22.21], [-7.94, 8.88, 22.21], [-8.57, 11.12, 22.14], [-5.49, 15.03, 22.35], [-10.81, 10.94, 22.47], [4.6, 6.65, 22.5], [2.33, 6.89, 22.5], [-3.81, 10.75, 22.66], [-1.39, 4.18, 22.6], [-10.16, 8.77, 22.79], [1.89, 5.23, 24.0], [5.4, 8.07, 24.1], [-7.02, 9.62, 24.04], [-8.32, 13.84, 23.84], [-7.94, 11.76, 24.21], [-1.81, 7.43, 24.27], [-5.69, 12.06, 24.27], [2.17, 3.07, 24.36], [-0.01, 6.13, 25.11], [-4.97, 9.96, 24.33], [-2.22, 13.05, 7.26], [1.25, 8.96, 7.46], [0.76, 11.08, 7.32], [-2.57, 5.98, 7.49], [-1.53, 11.01, 7.63], [-4.62, 6.6, 7.65], [-6.8, 7.08, 7.54], [-0.64, 2.02, 7.83], [-4.33, 12.98, 7.79], [-0.81, 8.77, 7.86], [-7.53, 5.41, 8.95], [-3.97, 7.93, 9.17], [2.23, 9.6, 9.24], [-5.19, 5.29, 9.23], [1.38, 11.79, 9.33], [-4.84, 16.1, 9.24], [-2.6, 3.42, 9.46], [-0.96, 11.91, 9.53], [-3.56, 14.22, 9.48], [-1.72, 1.28, 9.56], [-10.02, 8.64, 10.88], [-4.85, 6.73, 11.0], [-7.18, 6.54, 10.96], [-3.56, 11.09, 11.13], [-4.63, 13.13, 11.22], [1.54, 8.75, 11.23], [-2.62, 6.42, 11.28], [1.0, 10.97, 11.45], [-1.34, 10.79, 11.44], [3.84, 8.83, 11.53], [-10.63, 7.52, 12.82], [-2.6, 3.27, 12.89], [-5.18, 5.64, 12.9], [-3.58, 14.07, 12.98], [-7.54, 5.74, 13.05], [-1.35, 1.37, 13.05], [-1.01, 12.25, 13.13], [-8.43, 7.94, 13.21], [-2.24, 9.57, 13.22], [-4.83, 3.42, 13.29], [-5.33, 8.74, 14.63], [-1.74, 4.51, 14.71], [-5.45, 15.55, 14.72], [0.74, 10.62, 14.85], [-4.64, 6.56, 14.95], [-1.55, 10.94, 14.95], [-3.83, 11.25, 15.04], [-6.93, 6.32, 15.17], [-7.54, 8.61, 15.19], [-3.95, 4.38, 15.27], [-1.35, 0.96, 16.6], [-0.86, 12.3, 16.68], [-3.95, 13.94, 16.69], [-2.08, 9.63, 16.77], [-4.83, 16.13, 16.84], [1.35, 11.76, 16.84], [-8.79, 7.81, 16.91], [-4.1, 7.49, 17.0], [2.6, 9.86, 17.01], [-7.93, 5.61, 17.08], [-3.83, 4.3, 18.42], [-1.74, 11.07, 18.5], [-1.01, 2.14, 18.51], [-6.68, 6.7, 18.64], [1.55, 8.75, 18.74], [-4.64, 13.13, 18.74], [0.49, 10.8, 18.83], [-5.18, 15.36, 18.96], [-4.45, 6.43, 18.97], [-2.35, 13.2, 19.06], [1.71, 11.9, 20.35], [-8.81, 7.64, 20.41], [-2.07, 10.02, 20.48], [2.6, 9.71, 20.5], [-1.36, 1.34, 20.56], [-7.51, 5.74, 20.59], [-4.06, 7.87, 20.65], [-2.25, 3.56, 20.73], [-5.31, 5.2, 20.72], [-11.03, 7.82, 20.78], [-2.08, 13.06, 22.21], [1.35, 8.87, 22.22], [0.65, 11.15, 22.21], [-2.23, 6.25, 22.48], [-1.58, 10.91, 22.51], [-4.66, 6.55, 22.52], [-6.9, 6.89, 22.51], [-0.72, 1.98, 22.63], [-4.44, 13.03, 22.79], [-0.87, 8.75, 22.91], [-7.5, 5.34, 24.04], [-3.87, 8.06, 23.93], [2.43, 9.65, 23.9], [-5.28, 5.06, 23.98], [1.46, 11.75, 24.18], [-4.87, 16.12, 24.13], [-2.62, 3.43, 24.15], [-1.14, 11.83, 24.79], [-3.43, 14.51, 24.21], [-1.77, 1.27, 24.39], [-7.53, 15.38, 47.98], [-5.04, 14.9, 48.74], [-4.59, 13.63, 46.44], [-6.14, 11.46, 46.32], [-9.73, 8.49, 44.19], [-5.09, 15.06, 44.22], [-4.57, 13.61, 42.06], [-2.0, 12.9, 42.06], [-9.73, 8.51, 39.91], [-5.09, 15.09, 39.91], [-4.57, 13.61, 37.76], [-2.0, 12.9, 37.76], [-9.73, 8.51, 35.62], [-5.09, 15.09, 35.62], [-4.57, 13.61, 33.47], [-2.0, 12.9, 33.47], [-9.7, 8.47, 31.37], [-5.06, 15.04, 31.31], [-4.46, 13.55, 29.16], [-1.92, 12.82, 28.93], [-9.61, 8.16, 27.6], [-5.13, 14.98, 27.05], [-1.34, 11.0, 47.98], [1.15, 10.53, 48.74], [1.59, 9.26, 46.44], [0.04, 7.08, 46.32], [-3.54, 4.12, 44.19], [1.1, 10.69, 44.22], [1.61, 9.24, 42.06], [4.19, 8.52, 42.06], [-3.54, 4.13, 39.91], [1.09, 10.71, 39.91], [1.61, 9.24, 37.76], [4.19, 8.52, 37.76], [-3.54, 4.13, 35.62], [1.09, 10.71, 35.62], [1.61, 9.24, 33.47], [4.19, 8.52, 33.47], [-3.55, 4.16, 31.3], [1.07, 10.73, 31.35], [1.56, 9.19, 29.28], [4.16, 8.63, 29.33], [-3.36, 3.75, 27.61], [1.24, 10.52, 27.06], [0.72, 5.17, 47.98], [3.21, 4.7, 48.74], [-8.72, 12.18, 46.44], [-10.27, 10.0, 46.32], [4.71, 7.03, 44.19], [3.16, 4.85, 44.22], [-8.7, 12.15, 42.06], [-6.12, 11.44, 42.06], [4.71, 7.05, 39.91], [3.16, 4.88, 39.91], [-8.7, 12.15, 37.76], [-6.12, 11.44, 37.76], [4.71, 7.05, 35.62], [3.16, 4.88, 35.62], [-8.7, 12.15, 33.47], [-6.12, 11.44, 33.47], [4.74, 7.03, 31.36], [3.15, 4.9, 31.36], [-8.76, 12.23, 29.18], [-6.16, 11.46, 29.23], [4.76, 6.76, 27.66], [3.18, 4.82, 26.97], [-5.46, 9.54, 47.98], [-2.98, 9.07, 48.74], [-2.53, 7.8, 46.44], [-4.08, 5.63, 46.32], [-1.48, 11.41, 44.19], [-3.03, 9.23, 44.22], [-2.51, 7.78, 42.06], [0.06, 7.06, 42.06], [-1.48, 11.42, 39.91], [-3.03, 9.25, 39.91], [-2.51, 7.78, 37.76], [0.06, 7.06, 37.76], [-1.48, 11.42, 35.62], [-3.03, 9.25, 35.62], [-2.51, 7.78, 33.47], [0.06, 7.06, 33.47], [-1.49, 11.49, 31.23], [-3.03, 9.29, 31.35], [-2.48, 7.86, 29.2], [0.04, 7.02, 29.07], [-1.26, 11.34, 26.61], [-2.93, 9.19, 26.94], [-3.4, 3.71, 47.98], [-0.91, 3.24, 48.74], [-0.47, 1.97, 46.44], [4.17, 8.54, 46.32], [0.58, 5.58, 44.19], [-0.97, 3.39, 44.22], [-0.45, 1.94, 42.06], [-10.25, 9.98, 42.06], [0.58, 5.59, 39.91], [-0.97, 3.42, 39.91], [-0.45, 1.94, 37.76], [-10.25, 9.98, 37.76], [0.58, 5.59, 35.62], [-0.97, 3.42, 35.62], [-0.45, 1.94, 33.47], [-10.25, 9.98, 33.47], [0.57, 5.62, 31.28], [-0.98, 3.45, 31.36], [-0.42, 2.01, 29.22], [-10.24, 10.03, 29.29], [0.42, 5.5, 26.84], [-0.91, 3.18, 26.94], [-9.59, 8.08, 47.98], [-7.1, 7.61, 48.74], [-6.66, 6.34, 46.44], [-2.02, 12.92, 46.32], [-5.61, 9.95, 44.19], [-7.15, 7.77, 44.22], [-6.64, 6.32, 42.06], [-4.06, 5.61, 42.06], [-5.6, 9.97, 39.91], [-7.16, 7.79, 39.91], [-6.64, 6.32, 37.76], [-4.06, 5.61, 37.76], [-5.6, 9.97, 35.62], [-7.16, 7.79, 35.62], [-6.64, 6.32, 33.47], [-4.06, 5.61, 33.47], [-5.61, 9.94, 31.35], [-7.14, 7.75, 31.29], [-6.7, 6.33, 29.05], [-4.09, 5.71, 29.18], [-5.49, 9.55, 27.59], [-7.16, 7.68, 26.75]], "relaxed_positions_A": [[0.88, 4.3, 7.26], [-8.03, 8.96, 7.46], [-8.52, 11.08, 7.32], [-5.66, 14.73, 7.49], [1.56, 2.26, 7.63], [4.66, 6.6, 7.65], [2.48, 7.08, 7.54], [-3.74, 10.77, 7.83], [-1.24, 4.23, 7.79], [-10.09, 8.77, 7.86], [1.75, 5.41, 8.95], [5.31, 7.93, 9.17], [-7.05, 9.6, 9.24], [-8.29, 14.04, 9.23], [-7.91, 11.79, 9.33], [-1.75, 7.35, 9.24], [-5.69, 12.17, 9.46], [2.13, 3.16, 9.53], [-0.47, 5.47, 9.48], [-4.81, 10.03, 9.56], [-0.74, 8.64, 10.88], [4.43, 6.73, 11.0], [2.1, 6.54, 10.96], [-0.47, 2.34, 11.13], [-1.54, 4.38, 11.22], [-7.74, 8.75, 11.23], [-5.71, 15.17, 11.28], [-8.28, 10.97, 11.45], [-10.62, 10.79, 11.44], [-5.44, 8.83, 11.53], [-1.35, 7.52, 12.82], [-5.7, 12.02, 12.89], [-8.27, 14.39, 12.9], [-0.49, 5.32, 12.98], [1.74, 5.74, 13.05], [-4.45, 10.12, 13.05], [2.08, 3.5, 13.13], [0.86, 7.94, 13.21], [-11.52, 9.57, 13.22], [-7.93, 12.17, 13.29], [3.95, 8.74, 14.63], [-4.83, 13.26, 14.71], [-2.35, 6.8, 14.72], [-8.54, 10.62, 14.85], [-7.73, 15.31, 14.95], [1.55, 2.19, 14.95], [-0.74, 2.5, 15.04], [2.35, 6.32, 15.17], [1.74, 8.61, 15.19], [-7.04, 13.13, 15.27], [-4.45, 9.71, 16.6], [2.24, 3.55, 16.68], [-0.86, 5.19, 16.69], [-11.36, 9.63, 16.77], [-1.74, 7.38, 16.84], [-7.93, 11.76, 16.84], [0.49, 7.81, 16.91], [5.18, 7.49, 17.0], [-6.68, 9.86, 17.01], [1.35, 5.61, 17.08], [-6.93, 13.05, 18.42], [1.35, 2.32, 18.5], [-4.1, 10.89, 18.51], [2.6, 6.7, 18.64], [-7.73, 8.75, 18.74], [-1.55, 4.38, 18.74], [-8.79, 10.8, 18.83], [-2.08, 6.61, 18.96], [-7.54, 15.18, 18.97], [0.74, 4.45, 19.06], [-7.52, 11.93, 20.4], [0.45, 7.65, 20.44], [-11.38, 10.01, 20.45], [-6.66, 9.7, 20.55], [-4.45, 10.14, 20.63], [1.75, 5.76, 20.61], [5.18, 7.9, 20.65], [-5.3, 12.35, 20.8], [-8.43, 13.97, 20.76], [-1.76, 7.79, 20.88], [0.81, 4.43, 22.28], [-7.93, 8.88, 22.27], [-8.55, 11.15, 22.25], [-5.48, 15.06, 22.43], [-10.81, 10.96, 22.53], [4.6, 6.66, 22.57], [2.32, 6.88, 22.57], [-3.85, 10.74, 22.74], [-1.41, 4.17, 22.68], [-10.15, 8.79, 22.84], [1.85, 5.26, 24.09], [5.38, 8.04, 24.24], [-7.03, 9.59, 24.16], [-8.34, 13.83, 23.93], [-7.96, 11.74, 24.36], [-1.79, 7.42, 24.39], [-5.7, 12.07, 24.4], [2.1, 3.06, 24.47], [0.01, 6.14, 25.3], [-4.96, 9.95, 24.48], [-2.22, 13.05, 7.26], [1.25, 8.96, 7.46], [0.76, 11.08, 7.32], [-2.57, 5.98, 7.49], [-1.53, 11.01, 7.63], [-4.62, 6.6, 7.65], [-6.8, 7.08, 7.54], [-0.64, 2.02, 7.83], [-4.33, 12.98, 7.79], [-0.81, 8.77, 7.86], [-7.53, 5.41, 8.95], [-3.97, 7.93, 9.17], [2.23, 9.6, 9.24], [-5.19, 5.29, 9.23], [1.38, 11.79, 9.33], [-4.84, 16.1, 9.24], [-2.6, 3.42, 9.46], [-0.96, 11.91, 9.53], [-3.56, 14.22, 9.48], [-1.72, 1.28, 9.56], [-10.02, 8.64, 10.88], [-4.85, 6.73, 11.0], [-7.18, 6.54, 10.96], [-3.56, 11.09, 11.13], [-4.63, 13.13, 11.22], [1.54, 8.75, 11.23], [-2.62, 6.42, 11.28], [1.0, 10.97, 11.45], [-1.34, 10.79, 11.44], [3.84, 8.83, 11.53], [-10.63, 7.52, 12.82], [-2.6, 3.27, 12.89], [-5.18, 5.64, 12.9], [-3.58, 14.07, 12.98], [-7.54, 5.74, 13.05], [-1.35, 1.37, 13.05], [-1.01, 12.25, 13.13], [-8.43, 7.94, 13.21], [-2.24, 9.57, 13.22], [-4.83, 3.42, 13.29], [-5.33, 8.74, 14.63], [-1.74, 4.51, 14.71], [-5.45, 15.55, 14.72], [0.74, 10.62, 14.85], [-4.64, 6.56, 14.95], [-1.55, 10.94, 14.95], [-3.83, 11.25, 15.04], [-6.93, 6.32, 15.17], [-7.54, 8.61, 15.19], [-3.95, 4.38, 15.27], [-1.35, 0.96, 16.6], [-0.86, 12.3, 16.68], [-3.95, 13.94, 16.69], [-2.08, 9.63, 16.77], [-4.83, 16.13, 16.84], [1.35, 11.76, 16.84], [-8.79, 7.81, 16.91], [-4.1, 7.49, 17.0], [2.6, 9.86, 17.01], [-7.93, 5.61, 17.08], [-3.83, 4.3, 18.42], [-1.74, 11.07, 18.5], [-1.01, 2.14, 18.51], [-6.68, 6.7, 18.64], [1.55, 8.75, 18.74], [-4.64, 13.13, 18.74], [0.49, 10.8, 18.83], [-5.18, 15.36, 18.96], [-4.45, 6.43, 18.97], [-2.35, 13.2, 19.06], [1.7, 11.9, 20.38], [-8.8, 7.63, 20.45], [-2.06, 10.03, 20.54], [2.59, 9.71, 20.54], [-1.36, 1.34, 20.6], [-7.52, 5.73, 20.64], [-4.06, 7.87, 20.69], [-2.26, 3.57, 20.78], [-5.32, 5.2, 20.76], [-11.03, 7.81, 20.82], [-2.11, 13.07, 22.31], [1.35, 8.88, 22.27], [0.65, 11.17, 22.28], [-2.23, 6.26, 22.56], [-1.59, 10.9, 22.6], [-4.66, 6.55, 22.58], [-6.91, 6.88, 22.59], [-0.74, 1.95, 22.71], [-4.46, 13.03, 22.88], [-0.86, 8.74, 22.98], [-7.5, 5.35, 24.15], [-3.85, 8.06, 24.01], [2.45, 9.65, 23.97], [-5.26, 5.08, 24.09], [1.43, 11.74, 24.29], [-4.86, 16.16, 24.24], [-2.61, 3.44, 24.32], [-1.11, 11.82, 24.92], [-3.46, 14.5, 24.35], [-1.76, 1.26, 24.54], [-7.51, 15.39, 48.09], [-5.02, 14.91, 48.86], [-4.58, 13.64, 46.55], [-6.13, 11.47, 46.44], [-9.72, 8.5, 44.31], [-5.08, 15.07, 44.34], [-4.56, 13.62, 42.17], [-1.98, 12.91, 42.17], [-9.71, 8.52, 40.03], [-5.08, 15.1, 40.03], [-4.56, 13.62, 37.88], [-1.98, 12.91, 37.88], [-9.71, 8.52, 35.73], [-5.08, 15.1, 35.73], [-4.56, 13.62, 33.58], [-1.98, 12.91, 33.58], [-9.69, 8.48, 31.48], [-5.05, 15.06, 31.43], [-4.42, 13.55, 29.32], [-1.89, 12.82, 29.02], [-9.59, 8.13, 27.76], [-5.1, 14.93, 27.17], [-1.32, 11.01, 48.09], [1.16, 10.54, 48.86], [1.61, 9.27, 46.55], [0.06, 7.09, 46.44], [-3.53, 4.13, 44.31], [1.11, 10.7, 44.34], [1.63, 9.25, 42.17], [4.2, 8.53, 42.17], [-3.53, 4.14, 40.03], [1.11, 10.72, 40.03], [1.63, 9.25, 37.88], [4.2, 8.53, 37.88], [-3.53, 4.14, 35.73], [1.11, 10.72, 35.73], [1.63, 9.25, 33.58], [4.2, 8.53, 33.58], [-3.55, 4.17, 31.41], [1.07, 10.75, 31.48], [1.57, 9.2, 29.42], [4.17, 8.63, 29.41], [-3.3, 3.73, 27.66], [1.28, 10.47, 27.16], [0.74, 5.18, 48.09], [3.23, 4.71, 48.86], [-8.71, 12.19, 46.55], [-10.25, 10.01, 46.44], [4.72, 7.04, 44.31], [3.17, 4.86, 44.34], [-8.68, 12.16, 42.17], [-6.11, 11.45, 42.17], [4.72, 7.06, 40.03], [3.17, 4.89, 40.03], [-8.68, 12.16, 37.88], [-6.11, 11.45, 37.88], [4.72, 7.06, 35.73], [3.17, 4.89, 35.73], [-8.68, 12.16, 33.58], [-6.11, 11.45, 33.58], [4.75, 7.04, 31.46], [3.15, 4.91, 31.48], [-8.75, 12.24, 29.32], [-6.15, 11.49, 29.34], [4.79, 6.72, 27.78], [3.19, 4.79, 27.09], [-5.45, 9.55, 48.09], [-2.96, 9.08, 48.86], [-2.52, 7.81, 46.55], [-4.07, 5.64, 46.44], [-1.47, 11.42, 44.31], [-3.02, 9.24, 44.34], [-2.5, 7.79, 42.17], [0.08, 7.07, 42.17], [-1.46, 11.43, 40.03], [-3.02, 9.26, 40.03], [-2.5, 7.79, 37.88], [0.08, 7.07, 37.88], [-1.46, 11.43, 35.73], [-3.02, 9.26, 35.73], [-2.5, 7.79, 33.58], [0.08, 7.07, 33.58], [-1.48, 11.5, 31.34], [-3.01, 9.3, 31.45], [-2.46, 7.85, 29.32], [0.06, 7.03, 29.19], [-1.23, 11.31, 26.72], [-2.91, 9.2, 27.05], [-3.39, 3.72, 48.09], [-0.9, 3.25, 48.86], [-0.46, 1.98, 46.55], [4.18, 8.55, 46.44], [0.6, 5.59, 44.31], [-0.95, 3.4, 44.34], [-0.43, 1.95, 42.17], [-10.23, 9.99, 42.17], [0.6, 5.6, 40.03], [-0.95, 3.43, 40.03], [-0.43, 1.95, 37.88], [-10.23, 9.99, 37.88], [0.6, 5.6, 35.73], [-0.95, 3.43, 35.73], [-0.43, 1.95, 33.58], [-10.23, 9.99, 33.58], [0.57, 5.62, 31.41], [-0.97, 3.46, 31.48], [-0.43, 2.01, 29.35], [-10.24, 10.04, 29.39], [0.47, 5.51, 27.0], [-0.83, 3.18, 27.06], [-9.57, 8.09, 48.09], [-7.09, 7.62, 48.86], [-6.64, 6.35, 46.55], [-2.01, 12.93, 46.44], [-5.59, 9.96, 44.31], [-7.14, 7.78, 44.34], [-6.62, 6.33, 42.17], [-4.05, 5.62, 42.17], [-5.59, 9.98, 40.03], [-7.14, 7.8, 40.03], [-6.62, 6.33, 37.88], [-4.05, 5.62, 37.88], [-5.59, 9.98, 35.73], [-7.14, 7.8, 35.73], [-6.62, 6.33, 33.58], [-4.05, 5.62, 33.58], [-5.6, 9.95, 31.46], [-7.13, 7.76, 31.41], [-6.68, 6.32, 29.2], [-4.06, 5.7, 29.24], [-5.48, 9.58, 27.72], [-7.13, 7.67, 26.9]], "largest_force_eV_per_A": 0.044}, "run_times": ["structure search with the learned potential PET-MAD and D3 (332 atoms): 706 s on 16 vCPUs (Intel Xeon).", "r²SCAN+rVV10 potentials and edges of a bulk crystal in our DFT code (40 atoms): 15 s on 16 vCPUs (AMD EPYC).", "HSE06 band edges of a bulk crystal in our DFT code (40 atoms): 206 s on 60 vCPUs (AMD EPYC).", "r²SCAN+rVV10 potentials and edges of a bulk crystal in our DFT code (2 atoms): 4 s on 16 vCPUs (AMD EPYC).", "HSE06 band edges of a bulk crystal in our DFT code (2 atoms): 8 s on 16 vCPUs (AMD EPYC).", "r²SCAN+rVV10 relaxation of a slab in our DFT code, 3 runs (332 atoms): 3,283 to 9,684 s each on 60 vCPUs (AMD EPYC, Intel Xeon).", "r²SCAN+rVV10 single point of a slab in our DFT code, 2 runs (332 atoms): 1,135 to 3,889 s each on 60 vCPUs (AMD EPYC, Intel Xeon).", "r²SCAN+rVV10 relaxation of a slab in our DFT code, 2 runs (200 atoms): 1,848 to 2,866 s each on 16 vCPUs (AMD EPYC, Intel Xeon).", "r²SCAN+rVV10 single point of a slab in our DFT code, 2 runs (200 atoms): 609 to 668 s each on 16 vCPUs (Intel Xeon).", "r²SCAN+rVV10 relaxation of a slab in our DFT code (132 atoms): 251 s on 16 vCPUs (AMD EPYC).", "r²SCAN+rVV10 single point of a slab in our DFT code (132 atoms): 125 s on 16 vCPUs (AMD EPYC)."]}